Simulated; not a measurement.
{"series": "Solutes and the host's own atoms diffusing along the (10-13)[1-210] symmetric tilt boundary of Ru (hcp)", "what_changes": "the moving element", "about": "These values are gathered from the members' own records, and the series may have further members that aren't given here. A pair of members is compared in the methods that have both. The methods disagree on it if two put it in opposite orders, each by more than any stated margin, and it's otherwise too close to tell if one is within that margin. Signs are counted likewise. A percentage is null where the mean size is within the margin. Agreement between methods doesn't show that they're right.", "quantities": [{"quantity": "activation energy in the easiest direction, in eV", "methods_and_checks": [{"for": ["H", "B", "C", "N", "O", "F", "Mg", "Al", "Si", "P", "S", "Cl", "Ti", "Ni", "Cu", "Zn", "Zr", "Mo", "Ru's own atoms", "Ag", "Sn", "Ta", "W"], "about": "r²SCAN forms and saddles in the DFT code, from a learned potential's search, with the other methods as single points on those structures, scaled to their own lattices. They're at 0 K, with one defect in a small periodic cell. Each activation energy counts from the lowest state in its own cell, so a boundary that binds the mover can have a higher one than the crystal and still carry more. H, B, C, N and O were made to travel only as interstitials. This sort missed its lab check, of activation energies in metals. Differences between guests in one metal were off by 0.41 eV, or 148% of their measured size. Differences between metals' self-diffusion were off by 0.50 eV, or 54% of their measured size. Most guests' measurements are of the triple product, which includes segregation, and were compared with the route's top over the guest in the perfect crystal. The median of three of our higher-energy boundaries stood for a polycrystal. Each was taken in its easiest direction, though a real polycrystal needs the harder ones too."}, {"for": ["Mn", "Co"], "about": "r²SCAN forms and saddles in the DFT code, from a learned potential's search, with the other methods as single points on those structures, scaled to their own lattices. They're at 0 K, with one defect in a small periodic cell. Each activation energy counts from the lowest state in its own cell, so a boundary that binds the mover can have a higher one than the crystal and still carry more. H, B, C, N and O were made to travel only as interstitials. This sort missed its lab check, of activation energies in metals. Differences between guests in one metal were off by 0.41 eV, or 148% of their measured size. Differences between metals' self-diffusion were off by 0.50 eV, or 54% of their measured size. Most guests' measurements are of the triple product, which includes segregation, and were compared with the route's top over the guest in the perfect crystal. The median of three of our higher-energy boundaries stood for a polycrystal. Each was taken in its easiest direction, though a real polycrystal needs the harder ones too."}], "members": [{"member": "H", "r²SCAN": 0.36, "PBEsol": 0.5, "RPBE": 0.37}, {"member": "B", "r²SCAN": 2.27, "PBEsol": 2.45, "RPBE": 2.15}, {"member": "C", "r²SCAN": 1.6, "PBEsol": 1.82, "RPBE": 1.51}, {"member": "N", "r²SCAN": 1.35, "PBEsol": 1.42, "RPBE": 1.24}, {"member": "O", "PBEsol": 0.61, "RPBE": 0.46}, {"member": "F", "r²SCAN": 1.41, "PBEsol": 1.32, "RPBE": 1.4}, {"member": "Mg", "r²SCAN": 3.17, "PBEsol": 3.37, "RPBE": 2.99}, {"member": "Al", "r²SCAN": 3.02, "PBEsol": 3.24, "RPBE": 2.84}, {"member": "Si", "r²SCAN": 3.06, "PBEsol": 3.31, "RPBE": 2.89}, {"member": "P", "note": "For P as an interstitial, or on a site beside an interstitial Ru atom, at the boundary: in this narrow cell it can travel through its periodic image, by a closed row of displaced atoms or by leaving a part of itself behind, which is no lone defect's route. Such forms, and the hops whose proposed paths do so, were set aside. ", "r²SCAN": 2.81, "PBEsol": 3.04, "RPBE": 2.54}, {"member": "S", "r²SCAN": 2.09, "PBEsol": 2.19, "RPBE": 1.88}, {"member": "Cl", "r²SCAN": 2.87, "PBEsol": 2.86, "RPBE": 2.72}, {"member": "Ti", "r²SCAN": 3.2, "PBEsol": 3.4, "RPBE": 3.02}, {"member": "Mn", "r²SCAN": 3.04, "PBEsol": 3.28, "RPBE": 2.88}, {"member": "Co", "r²SCAN": 3.08, "PBEsol": 3.31, "RPBE": 2.91}, {"member": "Ni", "r²SCAN": 3.12, "PBEsol": 3.32, "RPBE": 2.91}, {"member": "Cu", "r²SCAN": 3.1, "PBEsol": 3.31, "RPBE": 2.9}, {"member": "Zn", "r²SCAN": 3.07, "PBEsol": 3.3, "RPBE": 2.88}, {"member": "Zr", "r²SCAN": 3.58, "PBEsol": 3.78, "RPBE": 3.36}, {"member": "Mo", "r²SCAN": 3.26, "PBEsol": 3.49, "RPBE": 3.06}, {"member": "Ru's own atoms", "r²SCAN": 2.92, "PBEsol": 3.15, "RPBE": 2.74}, {"member": "Ag", "r²SCAN": 3.18, "PBEsol": 3.37, "RPBE": 2.99}, {"member": "Sn", "r²SCAN": 3.17, "PBEsol": 3.38, "RPBE": 2.98}, {"member": "Ta", "r²SCAN": 3.45, "PBEsol": 3.67, "RPBE": 3.25}, {"member": "W", "r²SCAN": 3.29, "PBEsol": 3.53, "RPBE": 3.09}]}, {"quantity": "segregation energy of the lowest state, in eV (negative where it's bound)", "methods_and_checks": [{"for": ["H", "B", "C", "N", "O", "F", "Mg", "Al", "Si", "P", "S", "Cl", "Ti", "Ni", "Cu", "Zn", "Zr", "Mo", "Ag", "Sn", "Ta", "W"], "about": "r²SCAN forms and saddles in the DFT code, from a learned potential's search, with the other methods as single points on those structures, scaled to their own lattices. They're at 0 K, with one defect in a small periodic cell. Each activation energy counts from the lowest state in its own cell, so a boundary that binds the mover can have a higher one than the crystal and still carry more. H, B, C, N and O were made to travel only as interstitials. This sort missed its lab check, of activation energies in metals. Differences between guests in one metal were off by 0.41 eV, or 148% of their measured size. Differences between metals' self-diffusion were off by 0.50 eV, or 54% of their measured size. Most guests' measurements are of the triple product, which includes segregation, and were compared with the route's top over the guest in the perfect crystal. The median of three of our higher-energy boundaries stood for a polycrystal. Each was taken in its easiest direction, though a real polycrystal needs the harder ones too."}, {"for": ["Mn", "Co"], "about": "r²SCAN forms and saddles in the DFT code, from a learned potential's search, with the other methods as single points on those structures, scaled to their own lattices. They're at 0 K, with one defect in a small periodic cell. Each activation energy counts from the lowest state in its own cell, so a boundary that binds the mover can have a higher one than the crystal and still carry more. H, B, C, N and O were made to travel only as interstitials. This sort missed its lab check, of activation energies in metals. Differences between guests in one metal were off by 0.41 eV, or 148% of their measured size. Differences between metals' self-diffusion were off by 0.50 eV, or 54% of their measured size. Most guests' measurements are of the triple product, which includes segregation, and were compared with the route's top over the guest in the perfect crystal. The median of three of our higher-energy boundaries stood for a polycrystal. Each was taken in its easiest direction, though a real polycrystal needs the harder ones too."}], "members": [{"member": "H", "r²SCAN": -0.24, "PBEsol": -0.26, "RPBE": -0.22}, {"member": "B", "r²SCAN": -1.98, "PBEsol": -2.07, "RPBE": -1.81}, {"member": "C", "r²SCAN": -1.33, "PBEsol": -1.43, "RPBE": -1.19}, {"member": "N", "r²SCAN": -1.35, "PBEsol": -1.34, "RPBE": -1.26}, {"member": "O", "r²SCAN": -1.08, "PBEsol": -1.16, "RPBE": -0.97}, {"member": "F", "r²SCAN": -1.56, "PBEsol": -1.54, "RPBE": -1.46}, {"member": "Mg"}, {"member": "Al"}, {"member": "Si", "r²SCAN": -0.7, "PBEsol": -0.72}, {"member": "P", "note": "For P as an interstitial, or on a site beside an interstitial Ru atom, at the boundary: in this narrow cell it can travel through its periodic image, by a closed row of displaced atoms or by leaving a part of itself behind, which is no lone defect's route. Such forms, and the hops whose proposed paths do so, were set aside. ", "r²SCAN": -1.11, "PBEsol": -1.08, "RPBE": -1.03}, {"member": "S", "r²SCAN": -1.38, "PBEsol": -1.35, "RPBE": -1.25}, {"member": "Cl", "r²SCAN": -1.41, "PBEsol": -1.33, "RPBE": -1.25}, {"member": "Ti", "r²SCAN": -0.43, "PBEsol": -0.44, "RPBE": -0.41}, {"member": "Mn", "r²SCAN": -0.32, "PBEsol": -0.18, "RPBE": -0.24}, {"member": "Co", "r²SCAN": -0.36, "PBEsol": -0.27, "RPBE": -0.26}, {"member": "Ni", "r²SCAN": -0.45, "PBEsol": -0.45, "RPBE": -0.41}, {"member": "Cu"}, {"member": "Zn"}, {"member": "Zr", "r²SCAN": -0.98, "PBEsol": -1.0, "RPBE": -0.91}, {"member": "Mo", "r²SCAN": -0.27, "PBEsol": -0.28, "RPBE": -0.23}, {"member": "Ag"}, {"member": "Sn", "r²SCAN": -0.82, "PBEsol": -0.85, "RPBE": -0.78}, {"member": "Ta", "r²SCAN": -0.58, "PBEsol": -0.61, "RPBE": -0.54}, {"member": "W", "r²SCAN": -0.28, "PBEsol": -0.31, "RPBE": -0.25}]}, {"quantity": "activation energy in the easiest direction less the perfect crystal's, in eV", "methods_and_checks": [{"for": ["H", "B", "C", "N", "O", "F", "Mg", "Al", "Si", "P", "S", "Cl", "Ti", "Ni", "Cu", "Zn", "Zr", "Mo", "Ru's own atoms", "Ag", "Sn", "Ta", "W"], "about": "r²SCAN forms and saddles in the DFT code, from a learned potential's search, with the other methods as single points on those structures, scaled to their own lattices. They're at 0 K, with one defect in a small periodic cell. Each activation energy counts from the lowest state in its own cell, so a boundary that binds the mover can have a higher one than the crystal and still carry more. H, B, C, N and O were made to travel only as interstitials. This sort missed its lab check, of activation energies in metals. Differences between guests in one metal were off by 0.41 eV, or 148% of their measured size. Differences between metals' self-diffusion were off by 0.50 eV, or 54% of their measured size. Most guests' measurements are of the triple product, which includes segregation, and were compared with the route's top over the guest in the perfect crystal. The median of three of our higher-energy boundaries stood for a polycrystal. Each was taken in its easiest direction, though a real polycrystal needs the harder ones too."}, {"for": ["Mn", "Co"], "about": "r²SCAN forms and saddles in the DFT code, from a learned potential's search, with the other methods as single points on those structures, scaled to their own lattices. They're at 0 K, with one defect in a small periodic cell. Each activation energy counts from the lowest state in its own cell, so a boundary that binds the mover can have a higher one than the crystal and still carry more. H, B, C, N and O were made to travel only as interstitials. This sort missed its lab check, of activation energies in metals. Differences between guests in one metal were off by 0.41 eV, or 148% of their measured size. Differences between metals' self-diffusion were off by 0.50 eV, or 54% of their measured size. Most guests' measurements are of the triple product, which includes segregation, and were compared with the route's top over the guest in the perfect crystal. The median of three of our higher-energy boundaries stood for a polycrystal. Each was taken in its easiest direction, though a real polycrystal needs the harder ones too."}], "members": [{"member": "H", "r²SCAN": -0.16, "PBEsol": -0.08, "RPBE": -0.13}, {"member": "B", "r²SCAN": 0.52, "RPBE": 0.48}, {"member": "C", "r²SCAN": 0.15, "PBEsol": 0.24, "RPBE": 0.12}, {"member": "N", "r²SCAN": 0.35, "PBEsol": 0.36, "RPBE": 0.36}, {"member": "O", "r²SCAN": -0.53, "PBEsol": -0.43, "RPBE": -0.53}, {"member": "F", "r²SCAN": -0.53, "PBEsol": -0.61, "RPBE": -0.54}, {"member": "Mg", "r²SCAN": -1.73, "PBEsol": -1.79, "RPBE": -1.55}, {"member": "Al", "r²SCAN": -1.74, "PBEsol": -1.8, "RPBE": -1.6}, {"member": "Si", "r²SCAN": -1.26, "PBEsol": -1.31, "RPBE": -1.12}, {"member": "P", "note": "For P as an interstitial, or on a site beside an interstitial Ru atom, at the boundary: in this narrow cell it can travel through its periodic image, by a closed row of displaced atoms or by leaving a part of itself behind, which is no lone defect's route. Such forms, and the hops whose proposed paths do so, were set aside. ", "r²SCAN": -0.81, "PBEsol": -0.92, "RPBE": -0.81}, {"member": "S", "r²SCAN": -0.9, "PBEsol": -1.04, "RPBE": -0.88}, {"member": "Cl", "r²SCAN": -1.14, "PBEsol": -1.22, "RPBE": -1.1}, {"member": "Ti", "r²SCAN": -1.86, "PBEsol": -1.92, "RPBE": -1.71}, {"member": "Mn", "r²SCAN": -1.93, "PBEsol": -1.98, "RPBE": -1.76}, {"member": "Co", "r²SCAN": -1.72, "PBEsol": -1.88, "RPBE": -1.68}, {"member": "Ni", "r²SCAN": -1.7, "PBEsol": -1.79, "RPBE": -1.6}, {"member": "Cu", "r²SCAN": -1.64, "PBEsol": -1.71, "RPBE": -1.53}, {"member": "Zn", "r²SCAN": -1.64, "PBEsol": -1.69, "RPBE": -1.52}, {"member": "Zr", "r²SCAN": -1.17, "PBEsol": -1.24, "RPBE": -1.07}, {"member": "Mo", "r²SCAN": -2.0, "PBEsol": -2.07, "RPBE": -1.84}, {"member": "Ru's own atoms", "r²SCAN": -2.35, "PBEsol": -2.41, "RPBE": -2.16}, {"member": "Ag", "r²SCAN": -1.62, "PBEsol": -1.74, "RPBE": -1.45}, {"member": "Sn", "r²SCAN": -1.62, "PBEsol": -1.68, "RPBE": -1.47}, {"member": "Ta", "r²SCAN": -1.64, "PBEsol": -1.69, "RPBE": -1.5}, {"member": "W", "r²SCAN": -1.98, "PBEsol": -2.03, "RPBE": -1.81}]}, {"quantity": "activation energy of that mover's dilute flux in the easiest direction less the perfect crystal's, in eV (with the segregation energy counted)", "methods_and_checks": [{"for": ["H", "B", "C", "N", "O", "F", "Mg", "Al", "Si", "P", "S", "Cl", "Ti", "Ni", "Cu", "Zn", "Zr", "Mo", "Ag", "Sn", "Ta", "W"], "about": "r²SCAN forms and saddles in the DFT code, from a learned potential's search, with the other methods as single points on those structures, scaled to their own lattices. They're at 0 K, with one defect in a small periodic cell. Each activation energy counts from the lowest state in its own cell, so a boundary that binds the mover can have a higher one than the crystal and still carry more. H, B, C, N and O were made to travel only as interstitials. This sort missed its lab check, of activation energies in metals. Differences between guests in one metal were off by 0.41 eV, or 148% of their measured size. Differences between metals' self-diffusion were off by 0.50 eV, or 54% of their measured size. Most guests' measurements are of the triple product, which includes segregation, and were compared with the route's top over the guest in the perfect crystal. The median of three of our higher-energy boundaries stood for a polycrystal. Each was taken in its easiest direction, though a real polycrystal needs the harder ones too."}, {"for": ["Mn", "Co"], "about": "r²SCAN forms and saddles in the DFT code, from a learned potential's search, with the other methods as single points on those structures, scaled to their own lattices. They're at 0 K, with one defect in a small periodic cell. Each activation energy counts from the lowest state in its own cell, so a boundary that binds the mover can have a higher one than the crystal and still carry more. H, B, C, N and O were made to travel only as interstitials. This sort missed its lab check, of activation energies in metals. Differences between guests in one metal were off by 0.41 eV, or 148% of their measured size. Differences between metals' self-diffusion were off by 0.50 eV, or 54% of their measured size. Most guests' measurements are of the triple product, which includes segregation, and were compared with the route's top over the guest in the perfect crystal. The median of three of our higher-energy boundaries stood for a polycrystal. Each was taken in its easiest direction, though a real polycrystal needs the harder ones too."}], "members": [{"member": "H", "r²SCAN": -0.4, "PBEsol": -0.35, "RPBE": -0.35}, {"member": "B", "r²SCAN": -1.46, "PBEsol": -1.43, "RPBE": -1.33}, {"member": "C", "r²SCAN": -1.19, "PBEsol": -1.19, "RPBE": -1.08}, {"member": "N", "r²SCAN": -1.0, "PBEsol": -0.98, "RPBE": -0.89}, {"member": "O", "r²SCAN": -1.61, "PBEsol": -1.59, "RPBE": -1.49}, {"member": "F", "r²SCAN": -2.09, "PBEsol": -2.15, "RPBE": -2.0}, {"member": "Mg", "r²SCAN": -2.39, "PBEsol": -2.47, "RPBE": -2.19}, {"member": "Al", "r²SCAN": -2.25, "PBEsol": -2.36, "RPBE": -2.08}, {"member": "Si", "r²SCAN": -1.96, "PBEsol": -2.04, "RPBE": -1.78}, {"member": "P", "note": "For P as an interstitial, or on a site beside an interstitial Ru atom, at the boundary: in this narrow cell it can travel through its periodic image, by a closed row of displaced atoms or by leaving a part of itself behind, which is no lone defect's route. Such forms, and the hops whose proposed paths do so, were set aside. ", "r²SCAN": -1.92, "PBEsol": -2.0, "RPBE": -1.84}, {"member": "S", "r²SCAN": -2.28, "PBEsol": -2.4, "RPBE": -2.13}, {"member": "Cl", "r²SCAN": -2.55, "PBEsol": -2.55, "RPBE": -2.35}, {"member": "Ti", "r²SCAN": -2.29, "PBEsol": -2.37, "RPBE": -2.12}, {"member": "Mn", "r²SCAN": -2.25, "PBEsol": -2.16, "RPBE": -1.99}, {"member": "Co", "r²SCAN": -2.08, "PBEsol": -2.16, "RPBE": -1.94}, {"member": "Ni", "r²SCAN": -2.14, "PBEsol": -2.24, "RPBE": -2.01}, {"member": "Cu", "r²SCAN": -2.24, "PBEsol": -2.33, "RPBE": -2.09}, {"member": "Zn", "r²SCAN": -2.29, "PBEsol": -2.36, "RPBE": -2.12}, {"member": "Zr", "r²SCAN": -2.15, "PBEsol": -2.24, "RPBE": -1.98}, {"member": "Mo", "r²SCAN": -2.27, "PBEsol": -2.34, "RPBE": -2.07}, {"member": "Ag", "r²SCAN": -2.36, "PBEsol": -2.44, "RPBE": -2.16}, {"member": "Sn", "r²SCAN": -2.44, "PBEsol": -2.52, "RPBE": -2.25}, {"member": "Ta", "r²SCAN": -2.22, "PBEsol": -2.29, "RPBE": -2.04}, {"member": "W", "r²SCAN": -2.26, "PBEsol": -2.34, "RPBE": -2.06}], "agreement": {"margin": 0.05, "PBEsol against r²SCAN": {"on_each_member's_sign": {"agree": 24, "disagree": 0}, "on_each_pair's_order": {"agree": 229, "disagree": 2, "too_close_to_tell": 45}, "mean_difference": -0.0504, "mean_absolute_difference_as_percent_of_the_mean_size": 3.4, "mean_absolute_difference_in_changes_between_members_as_percent_of_their_mean_size": 11.7}, "RPBE against r²SCAN": {"on_each_member's_sign": {"agree": 24, "disagree": 0}, "on_each_pair's_order": {"agree": 225, "disagree": 0, "too_close_to_tell": 51}, "mean_difference": 0.156, "mean_absolute_difference_as_percent_of_the_mean_size": 7.8, "mean_absolute_difference_in_changes_between_members_as_percent_of_their_mean_size": 10.6}}}]}